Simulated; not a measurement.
{"material": "P-6m2 MoP(0001) on Cmc2₁ Ag₂GeS₃(010)", "family": "metals on semiconductors and insulators", "design": {"substrate": "Ag2GeS3", "film": "MoP", "fit": 1}, "method": "One abrupt interface between two stoichiometric slabs in vacuum, at 0 K, with the film strained to the substrate. Indices are on the axes of each space group's standard setting. Each crystal was relaxed beforehand in r²SCAN+rVV10 in VASP. The learned potential PET-MAD ranked its faces and endings, and with D3 chose the arrangement, and but for magnetic metals and some other magnets set the film's thinning and inner displacements and each slab's far face, which DFT holds as they are. r²SCAN+rVV10 in our DFT code (PAW, 480 eV, dipole correction) relaxed up to 6 Å on each side of the interface, and the same atoms of each slab alone, for up to three pairs of endings. The values are those of the pair with the highest work of separation less the cost of its two cuts, which is the potential's less what the bare slabs gain in DFT. Band edges are those of the unstrained bulk crystals in HSE06, plus any spin–orbit shift from r²SCAN in VASP, lined up by the atoms' potentials in each slab's middle, and followed to the interface along any field there.", "check_against_measurements": {"summary": "The barriers were compared with published measurements on 249 pairs, whatever face was measured and with a pair's two barriers related by its measured gap, and were 0.45 eV off for electrons and 0.53 for holes (root mean square), with the largest misses on wide gaps. Their differences between two substrates under one metal beat predicting none, though for electrons only narrowly without the gaps of over 5 eV, but those between two metals on one substrate didn't: they were 0.44 eV off against 0.38, though 70% of those measured at 0.2 eV or more had the right sign. The works were compared with those of 62 pairs, mostly from liquid drops on ceramics or glass and then raised by 28% (the median by which the solid metals' calculated surface energies exceed their liquids' measured surface tensions), and were 0.76 J/m² too high on average, most of all on nitrides, SiC and diamond, and their differences were worse than predicting none (1.04 against 0.54 J/m²). The dipole is unchecked. Where two metals' barriers were calculated to differ by 0.65 eV or more, the measured difference was typically a third of that, so a ranking of metals is the calculation's, and may not hold in real contacts. The 25 electron barriers that were calculated at 0.6 eV or less, with 1.5 eV or more for holes, were 0.5 eV too low on average. About a fifth of the library was added after this comparison: most of its magnets, ordered alloys and semimetals, every crystal of over 24 atoms, and those with Pr, Nd or a noble gas. Eleven electron barriers with those metals, seven of them Cr's, were then 0.77 eV off, or 0.43 without Cr on BN, which was 2.2 eV too low. Three more were stopped unfinished.", "properties": {"electron barrier": {"bar": "missed, with an error in a change of substrate of 0.63 eV, against a bar of 0.40 and 1.31 for predicting no change", "least_change_taken_as_resolved": "0.65 eV"}, "hole barrier": {"bar": "missed, with an error in a change of substrate of 0.80 eV, against a bar of 0.40 and 1.71 for predicting no change", "least_change_taken_as_resolved": "0.8 eV"}}, "failed": {"a barrier's change between two metals on one substrate": "an error of 0.44 eV, against a bar of 0.40 and 0.38 for predicting no change", "work of separation": "an error in a change of 1.04 J/m², against a bar of 0.45 and 0.54 for predicting no change"}}, "known_limit": "Against measurements of liquid metals on crystals with a gap, this method's works of separation did worse than predicting no change. They are those of ideal, clean faces, and can be many times the measured ones, above all on diamond, SiC and nitrides.", "warnings": ["Nothing tests how far the two crystals would react in time, or whether this interface could be grown. Other faces, endings or oxygen contents can give very different values."], "caution": "Some of these results are doubtful; see the notes after them.", "substrate": {"formula": "Ag2GeS3", "space_group": "Cmc2_1", "lattice_lengths_A": [11.71, 6.995, 6.43], "face": "(010)", "cells_in_the_ending": 1, "outer_planes_before_relaxing": "Ag₂GeS, S₂ at 0.4 Å, GeS₂ at 1.2 Å, Ag₂S at 1.5 Å", "on_the_relaxed_bare_face": "each element's outermost atom lies at a depth of 0.0 Å for S, 0.9 Å for Ge and 1.0 Å for Ag", "hse06_gap_eV": 1.62, "r2scan_rvv10_gap_without_spin_orbit_coupling_eV": 0.92, "spin_orbit_coupling_included": true, "bare_ionisation_energy_eV": 6.19, "bare_electron_affinity_eV": 4.57}, "film": {"formula": "MoP", "space_group": "P-6m2", "lattice_lengths_A": [3.229, 3.229, 3.18], "face": "(0001)", "cells_in_the_ending": 1, "outer_planes_before_relaxing": "Mo, P at 1.6 Å", "on_the_relaxed_bare_face": "each element's outermost atom lies at a depth of 0.0 Å for Mo and 1.4 Å for P", "note": "The lattice lengths are the unstrained crystal's, and the bare levels the strained film's.", "bare_work_function_eV": 4.19}, "fit": "8 cells of MoP(0001) on 1 of Ag₂GeS₃(010), with [1-210] along [001], in 75.3 Å² and 148 atoms; the film is strained by +4.7% and −0.4% in the plane and −1.2% along its normal", "values": {"electron_barrier_eV": 0.67, "hole_barrier_eV": 0.95, "work_of_separation_J_per_m2": 3.63, "shortest_distance_across_A": 2.4, "interface_dipole_eV": -1.06}, "standard_errors": {}, "definitions": {"electron_barrier_eV": "The substrate's conduction edge less the Fermi level.", "hole_barrier_eV": "The Fermi level less the substrate's valence edge.", "work_of_separation_J_per_m2": "The energy to part the interface into two relaxed slabs, with the film still strained.", "shortest_distance_across_A": "The shortest distance between an atom of the substrate and one of the film.", "interface_dipole_eV": "How far joining raises the film's levels against the substrate's, from where a common vacuum level puts them."}, "search": ["the learned potential PET-MAD, with D3's dispersion, relaxed 32 placings of 2 pairs of endings, and has a work of separation of 3.68 J/m² for this one", "Ag₂GeS₃ ends, before relaxing and in one cell of its face, in Ag₂GeS, S₂ at 0.4 Å, GeS₂ at 1.2 Å, Ag₂S at 1.5 Å", "MoP ends, before relaxing and in one cell of its face, in Mo, P at 1.6 Å"], "other_endings": [], "bonding": "shortest distance across 2.40 Å (Mo–S, the film's atom first); contacts within 1.17 times their covalent radii and 0.7 Å of both atoms' shortest: Mo–S 17.3 per nm² at 2.40–2.52 Å, Mo–Ge 8.0 per nm² at 2.51–3.02 Å, Mo–Ag 5.3 per nm² at 2.81–3.05 Å", "structure": {"cell_A": [[6.43, 0.0, 0.0], [0.0, 11.71, 0.0], [0.0, 0.0, 50.4]], "symbols": "S Ag Ag Ge S S S S Ge Ag Ag S S Ag Ag Ge S S S S Ge Ag Ag S S Ag Ag Ge S S S S Ge Ag Ag S S Ag Ag Ge S S S S Ge Ag Ag S S Ag Ag Ge S S S S Ge Ag Ag S S Ag Ag Ge S S S S Ge Ag Ag S S Ag Ag Ge S S S S Ge Ag Ag S P Mo P Mo P Mo P Mo P Mo P Mo P Mo P Mo P Mo P Mo P Mo P Mo P Mo P Mo P Mo P Mo P Mo P Mo P Mo P Mo P Mo P Mo P Mo P Mo P Mo P Mo P Mo P Mo P Mo P Mo P Mo P Mo", "substrate_atoms": 84, "positions_from_the_learned_potential_A": [[1.33, 0.0, 7.6], [2.88, 3.69, 8.58], [2.87, 8.01, 8.57], [3.26, 0.0, 8.47], [0.58, 4.07, 7.87], [0.57, 7.64, 7.87], [4.38, 1.79, 8.84], [4.38, 9.92, 8.84], [0.15, 5.86, 9.01], [0.55, 1.87, 9.16], [0.55, 9.85, 9.17], [4.2, 5.86, 9.22], [1.04, 5.86, 11.16], [3.25, 9.85, 11.11], [3.24, 1.85, 11.11], [3.37, 5.85, 11.34], [0.78, 9.85, 11.65], [0.78, 1.86, 11.65], [3.93, 7.7, 12.36], [3.93, 4.01, 12.36], [0.18, 0.0, 12.59], [6.42, 7.66, 12.68], [6.42, 4.05, 12.68], [4.28, 0.0, 12.73], [1.06, 0.0, 14.7], [3.21, 4.05, 14.75], [3.21, 7.66, 14.75], [3.4, 0.0, 14.84], [0.72, 4.01, 15.08], [0.72, 7.7, 15.08], [3.93, 1.85, 15.85], [3.93, 9.86, 15.85], [0.18, 5.85, 16.09], [6.42, 1.8, 16.18], [6.42, 9.91, 16.18], [4.28, 5.85, 16.23], [1.06, 5.85, 18.2], [3.21, 9.91, 18.25], [3.21, 1.8, 18.25], [3.4, 5.85, 18.33], [0.72, 9.86, 18.57], [0.72, 1.85, 18.57], [3.93, 7.7, 19.35], [3.93, 4.01, 19.35], [0.18, 0.0, 19.59], [6.42, 7.66, 19.67], [6.42, 4.05, 19.67], [4.28, 0.0, 19.72], [1.06, 0.0, 21.7], [3.21, 4.05, 21.75], [3.21, 7.66, 21.75], [3.4, 0.0, 21.83], [0.72, 4.01, 22.07], [0.72, 7.7, 22.07], [3.93, 1.85, 22.85], [3.93, 9.86, 22.85], [0.18, 5.85, 23.09], [6.42, 1.8, 23.17], [6.42, 9.91, 23.17], [4.28, 5.85, 23.22], [1.06, 5.85, 25.2], [3.21, 9.91, 25.24], [3.21, 1.8, 25.24], [3.4, 5.85, 25.33], [0.74, 9.9, 25.47], [0.68, 2.04, 25.58], [3.95, 7.7, 26.39], [3.92, 4.01, 26.41], [6.42, 0.08, 26.26], [0.04, 7.79, 26.67], [6.27, 3.91, 27.32], [4.26, 0.02, 26.73], [0.76, 11.6, 28.42], [2.34, 4.28, 28.27], [2.45, 7.49, 28.28], [2.45, 11.53, 29.98], [5.1, 2.45, 30.31], [0.22, 7.16, 29.31], [1.89, 2.46, 30.32], [3.49, 9.04, 30.23], [0.24, 4.91, 29.78], [4.82, 0.05, 29.26], [0.16, 9.56, 29.74], [3.51, 5.46, 30.35], [1.88, 2.4, 42.8], [1.88, 4.33, 41.25], [1.88, 2.4, 39.68], [1.88, 4.33, 38.1], [1.88, 2.4, 36.53], [1.87, 4.34, 34.96], [1.89, 2.42, 33.39], [1.91, 4.36, 31.84], [0.27, 11.18, 42.8], [0.27, 1.4, 41.25], [0.27, 11.18, 39.68], [0.27, 1.41, 38.1], [0.27, 11.18, 36.52], [0.27, 1.4, 34.96], [0.24, 11.17, 33.25], [0.27, 1.54, 31.87], [5.09, 2.4, 42.8], [5.1, 4.33, 41.25], [5.1, 2.4, 39.68], [5.1, 4.33, 38.1], [5.1, 2.4, 36.53], [5.12, 4.34, 34.96], [5.1, 2.43, 33.41], [5.1, 4.36, 31.81], [3.49, 11.18, 42.8], [3.49, 1.4, 41.25], [3.49, 11.18, 39.68], [3.49, 1.41, 38.1], [3.49, 11.18, 36.52], [3.49, 1.4, 34.96], [3.49, 11.19, 33.39], [3.5, 1.42, 31.82], [1.88, 8.26, 42.8], [1.88, 10.19, 41.25], [1.88, 8.26, 39.68], [1.88, 10.19, 38.1], [1.88, 8.26, 36.53], [1.86, 10.18, 34.97], [1.83, 8.2, 33.39], [2.03, 10.07, 31.93], [0.27, 5.33, 42.8], [0.27, 7.26, 41.25], [0.27, 5.33, 39.68], [0.27, 7.26, 38.1], [0.28, 5.33, 36.54], [0.27, 7.25, 35.0], [0.28, 5.37, 33.32], [0.3, 7.24, 31.84], [5.09, 8.26, 42.8], [5.1, 10.19, 41.25], [5.1, 8.26, 39.68], [5.1, 10.19, 38.1], [5.1, 8.26, 36.54], [5.11, 10.18, 34.97], [5.14, 8.21, 33.35], [4.9, 10.04, 31.92], [3.49, 5.33, 42.8], [3.49, 7.26, 41.25], [3.49, 5.33, 39.68], [3.49, 7.26, 38.1], [3.49, 5.32, 36.53], [3.49, 7.26, 34.99], [3.5, 5.34, 33.42], [3.47, 7.33, 31.91]], "relaxed_positions_A": [[1.33, 0.0, 7.6], [2.88, 3.69, 8.58], [2.87, 8.01, 8.57], [3.26, 0.0, 8.47], [0.58, 4.07, 7.87], [0.57, 7.64, 7.87], [4.38, 1.79, 8.84], [4.38, 9.92, 8.84], [0.15, 5.86, 9.01], [0.55, 1.87, 9.16], [0.55, 9.85, 9.17], [4.2, 5.86, 9.22], [1.04, 5.86, 11.16], [3.25, 9.85, 11.11], [3.24, 1.85, 11.11], [3.37, 5.85, 11.34], [0.78, 9.85, 11.65], [0.78, 1.86, 11.65], [3.93, 7.7, 12.36], [3.93, 4.01, 12.36], [0.18, 0.0, 12.59], [6.42, 7.66, 12.68], [6.42, 4.05, 12.68], [4.28, 0.0, 12.73], [1.06, 0.0, 14.7], [3.21, 4.05, 14.75], [3.21, 7.66, 14.75], [3.4, 0.0, 14.84], [0.72, 4.01, 15.08], [0.72, 7.7, 15.08], [3.93, 1.85, 15.85], [3.93, 9.86, 15.85], [0.18, 5.85, 16.09], [6.42, 1.8, 16.18], [6.42, 9.91, 16.18], [4.28, 5.85, 16.23], [1.06, 5.85, 18.2], [3.21, 9.91, 18.25], [3.21, 1.8, 18.25], [3.4, 5.85, 18.33], [0.72, 9.86, 18.57], [0.72, 1.85, 18.57], [3.93, 7.7, 19.35], [3.93, 4.01, 19.35], [0.18, 0.0, 19.59], [6.42, 7.66, 19.67], [6.42, 4.05, 19.67], [4.28, 0.0, 19.72], [1.06, 0.0, 21.7], [3.21, 4.05, 21.75], [3.21, 7.66, 21.75], [3.4, 0.0, 21.83], [0.72, 4.01, 22.07], [0.72, 7.7, 22.07], [3.93, 1.85, 22.85], [3.93, 9.86, 22.85], [0.18, 5.85, 23.09], [6.42, 1.8, 23.17], [6.42, 9.91, 23.17], [4.28, 5.85, 23.22], [1.06, 5.85, 25.2], [3.21, 9.91, 25.24], [3.21, 1.8, 25.24], [3.4, 5.85, 25.33], [0.71, 9.91, 25.51], [0.64, 1.99, 25.62], [3.9, 7.69, 26.42], [3.91, 4.0, 26.4], [6.32, 0.07, 26.32], [0.0, 7.76, 26.62], [6.22, 3.77, 27.43], [4.12, 0.0, 26.7], [0.24, 11.65, 28.55], [2.29, 4.41, 28.18], [2.36, 7.49, 28.31], [1.79, 11.78, 30.19], [5.23, 2.41, 30.33], [0.13, 7.14, 29.32], [2.05, 2.56, 30.3], [3.65, 9.01, 30.21], [0.32, 4.9, 29.84], [4.17, 0.07, 29.24], [0.37, 9.49, 29.83], [3.61, 5.45, 30.35], [2.0, 2.39, 42.8], [2.0, 4.32, 41.26], [2.0, 2.39, 39.68], [2.0, 4.32, 38.11], [2.0, 2.39, 36.54], [1.99, 4.35, 34.98], [2.03, 2.45, 33.44], [2.04, 4.39, 31.87], [0.39, 11.17, 42.8], [0.39, 1.39, 41.26], [0.39, 11.17, 39.68], [0.39, 1.39, 38.11], [0.39, 11.17, 36.52], [0.4, 1.38, 34.96], [0.39, 11.16, 33.29], [0.47, 1.59, 31.87], [5.21, 2.39, 42.8], [5.21, 4.32, 41.26], [5.21, 2.39, 39.68], [5.21, 4.32, 38.11], [5.22, 2.39, 36.54], [5.23, 4.34, 34.98], [5.21, 2.41, 33.43], [5.19, 4.33, 31.84], [3.6, 11.17, 42.8], [3.61, 1.39, 41.26], [3.61, 11.17, 39.68], [3.61, 1.39, 38.11], [3.61, 11.16, 36.54], [3.62, 1.41, 34.97], [3.64, 11.22, 33.41], [3.61, 1.47, 31.84], [2.0, 8.24, 42.8], [2.0, 10.17, 41.26], [2.0, 8.24, 39.68], [2.0, 10.17, 38.11], [2.0, 8.25, 36.55], [2.0, 10.17, 34.96], [1.93, 8.17, 33.37], [2.25, 10.04, 31.94], [0.39, 5.31, 42.8], [0.39, 7.24, 41.26], [0.39, 5.31, 39.68], [0.39, 7.24, 38.11], [0.39, 5.32, 36.57], [0.39, 7.23, 34.99], [0.38, 5.34, 33.36], [0.38, 7.18, 31.82], [5.21, 8.24, 42.8], [5.21, 10.17, 41.26], [5.21, 8.24, 39.68], [5.21, 10.17, 38.11], [5.21, 8.25, 36.55], [5.22, 10.17, 34.98], [5.27, 8.17, 33.37], [5.04, 10.0, 31.95], [3.6, 5.31, 42.8], [3.61, 7.24, 41.26], [3.61, 5.31, 39.68], [3.61, 7.24, 38.11], [3.61, 5.32, 36.55], [3.61, 7.26, 34.99], [3.62, 5.34, 33.46], [3.59, 7.31, 31.92]], "largest_force_eV_per_A": 0.062}, "notes_on_the_results": {"warnings": ["The joined cell has rearranged, moving an atom of Ag in Ag₂GeS₃ by 3.0 Å, and another search could end elsewhere.", "The crystals have begun to react or mix, and the values include that. These atoms have lost at least half of their shortest bonds to their own crystal, and are bonded to the other: 2 Ge of Ag₂GeS₃ (from S to Mo) and 3 S of Ag₂GeS₃ (from Ge to Mo)."]}, "run_times": ["structure search with the learned potential PET-MAD and D3 (148 atoms): 262 s on 16 vCPUs (Intel Xeon).", "r²SCAN+rVV10 potentials and edges of a bulk crystal in our DFT code (12 atoms): 7 s on 16 vCPUs (AMD EPYC).", "HSE06 band edges of a bulk crystal in our DFT code (12 atoms): 14 s on 16 vCPUs (AMD EPYC).", "r²SCAN+rVV10 relaxation of a slab in our DFT code, 3 runs (64 to 148 atoms): 39 to 1,293 s each on 16 vCPUs (AMD EPYC, Intel Xeon).", "r²SCAN+rVV10 single point of a slab in our DFT code (148 atoms): 322 s on 60 vCPUs (Intel Xeon).", "r²SCAN+rVV10 single point of a slab in our DFT code, 2 runs (64 to 84 atoms): 53 to 194 s each on 16 vCPUs (AMD EPYC, Intel Xeon)."]}